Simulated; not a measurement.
{"series": "Adsorption of RuCp2 on β-Si₃N₄(0001)", "what_changes": "how the surface is ended", "about": "These values are gathered from the members' own records, and the series may have further members that aren't given here. A pair of members is compared in the methods that have both. The methods disagree on it if two put it in opposite orders, each by more than any stated margin, and it's otherwise too close to tell if one is within that margin. Signs are counted likewise. A percentage is null where the mean size is within the margin. Agreement between methods doesn't show that they're right.", "quantities": [{"quantity": "adsorption energy, in eV", "methods_and_checks": ["Plane-wave PAW DFT, with one adsorbate in a periodic slab's cell. A learned potential proposed the poses, r²SCAN+rVV10 relaxed the best, and the other functionals took its lowest structure, which they relaxed again on metals and left as it was elsewhere, so another form may be lower in them. Each value is for the lowest structure found in which the adsorbate stays whole, counted from the clean slab and the free adsorbate, and is negative for binding. A member that reacted in every start, or in effect in its lowest structure, is missing. Reactions weren't searched for and no barrier was calculated, so a member with no remark on a lower product may be only metastable too. Members can also differ in their cell, as each one's coverage shows, and unlike surfaces in their slab's thickness and in how fully they're ended."], "members": [{"member": "bare β-Si₃N₄(0001)", "note": "0.7 per nm²; Ru bonded to the surface's Si at 2.36 Å, with 3 Ru–C bonds much stretched; counted from a metastable form of the clean slab; its class is unchecked against measurements; its own record has a doubt", "r²SCAN+rVV10": -3.33, "rev-vdW-DF2": -3.16, "RPBE-D3": -3.06, "HSE06-D3": -3.47, "ωB97M-V": -3.13}, {"member": "β-Si₃N₄(0001) with 6.0 Cl and 6.0 NH per nm²", "note": "0.7 per nm²; no bond to the surface; its class is unchecked against measurements", "r²SCAN+rVV10": -0.42, "rev-vdW-DF2": -0.37, "RPBE-D3": -0.42, "HSE06-D3": -0.49, "ωB97M-V": -0.49}, {"member": "β-Si₃N₄(0001) with 6.0 F and 6.0 NH per nm²", "note": "0.7 per nm²; no bond to the surface; its class is unchecked against measurements", "r²SCAN+rVV10": -0.54, "rev-vdW-DF2": -0.41, "RPBE-D3": -0.47, "HSE06-D3": -0.57, "ωB97M-V": -0.6}, {"member": "β-Si₃N₄(0001) with 6.0 Si–H and 6.0 NH per nm²", "note": "0.7 per nm²; no bond to the surface; its class is unchecked against measurements", "r²SCAN+rVV10": -0.61, "rev-vdW-DF2": -0.53, "RPBE-D3": -0.63, "HSE06-D3": -0.74, "ωB97M-V": -0.73}, {"member": "β-Si₃N₄(0001) with 6.0 NH₂ and 6.0 NH per nm²", "note": "0.7 per nm²; no bond to the surface; its class is unchecked against measurements", "r²SCAN+rVV10": -0.56, "rev-vdW-DF2": -0.47, "RPBE-D3": -0.57, "HSE06-D3": -0.62, "ωB97M-V": -0.62}, {"member": "β-Si₃N₄(0001) with 6.0 OH and 6.0 NH per nm²", "note": "0.7 per nm²; no bond to the surface; counted from a metastable form of the clean slab; its class is unchecked against measurements", "r²SCAN+rVV10": -0.64, "rev-vdW-DF2": -0.53, "RPBE-D3": -0.58, "HSE06-D3": -0.67, "ωB97M-V": -0.69}], "agreement": {"margin": 0.05, "all methods": {"on_each_member's_sign": {"agree": 6, "disagree": 0}, "on_each_pair's_order": {"agree": 10, "disagree": 0, "too_close_to_tell": 5}}, "rev-vdW-DF2 against r²SCAN+rVV10": {"on_each_member's_sign": {"agree": 6, "disagree": 0}, "on_each_pair's_order": {"agree": 11, "disagree": 0, "too_close_to_tell": 4}, "mean_difference": 0.105, "mean_absolute_difference_as_percent_of_the_mean_size": 10.3, "mean_absolute_difference_in_changes_between_members_as_percent_of_their_mean_size": 5.2}, "RPBE-D3 against r²SCAN+rVV10": {"on_each_member's_sign": {"agree": 6, "disagree": 0}, "on_each_pair's_order": {"agree": 10, "disagree": 0, "too_close_to_tell": 5}, "mean_difference": 0.0617, "mean_absolute_difference_as_percent_of_the_mean_size": 7.0, "mean_absolute_difference_in_changes_between_members_as_percent_of_their_mean_size": 11.7}, "HSE06-D3 against r²SCAN+rVV10": {"on_each_member's_sign": {"agree": 6, "disagree": 0}, "on_each_pair's_order": {"agree": 11, "disagree": 0, "too_close_to_tell": 4}, "mean_difference": -0.0767, "mean_absolute_difference_as_percent_of_the_mean_size": 7.5, "mean_absolute_difference_in_changes_between_members_as_percent_of_their_mean_size": 5.8}, "ωB97M-V against r²SCAN+rVV10": {"on_each_member's_sign": {"agree": 6, "disagree": 0}, "on_each_pair's_order": {"agree": 12, "disagree": 0, "too_close_to_tell": 3}, "mean_difference": -0.0267, "mean_absolute_difference_as_percent_of_the_mean_size": 9.2, "mean_absolute_difference_in_changes_between_members_as_percent_of_their_mean_size": 11.1}}}]}